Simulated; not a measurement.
{"formula": "Ra2AcOsO6", "space_group": "Fm-3m", "property": "Bader charges", "method": {"name": "r²SCAN, with Bader's analysis of the density", "program": "our DFT code", "known_error": "In our tests on over 100 crystals, our DFT code's and VASP's mean charges of an element differed by 0.01 e in the median, and by about 0.3 e at most, in perchlorates, where our DFT code's match a calculation with all the electrons."}, "notes": ["A Bader charge is not an oxidation state: in a salt it's usually smaller, and in an alloy it also counts how the atoms share the space.", "Our own script averages the atoms' charges, and gives any maximum of the density on a bond between two like atoms of a non-metal or metalloid to those atoms.", "The values leave out spin–orbit coupling.", "The remaining notes are on the crystal's structure and ground state.", "Nearly all the compounds of Ra from which the hull is built are copies of like elements' compounds, so a missing competing phase is likelier than usual.", "The magnetic orders were compared without spin–orbit coupling, which is strong on Os, and can change which is lowest.", "r²SCAN can choose the wrong magnetic order, or give one to a crystal that really has none."], "caution": "The crystal's structure or ground state is in some doubt; see the notes after the results.", "structure": {"cell": {"a": 8.792}, "sites": [["Ra", "8c", 0.25, 0.25, 0.25], ["Ac", "4a", 0, 0, 0], ["Os", "4b", 0.5, 0.5, 0.5], ["O", "24e", 0.2761, 0, 0]], "relaxed_in": "r²SCAN", "starting_structure": "a guess, made by putting other elements into another crystal's structure, with its cell estimated from like compounds, by learned potentials and a fit to DFT's volumes"}, "values": {"mean_charges_e": {"Ra": 1.61, "Ac": 2.19, "Os": 2.36, "O": -1.3}, "mean_basin_volumes_Å3": {"Ra": 27.3, "Ac": 19.9, "Os": 10.6, "O": 14.1}}, "ground_state": {"method": "r²SCAN", "program": "our DFT code", "energy_above_hull_meV_per_atom": 0, "magnetic_order": "antiferromagnetic"}, "notes_on_the_results": {"notes": ["The remaining notes are on the crystal's structure and ground state.", "Without a U, the gap in r²SCAN of a compound with moments on an open d shell can be several times too narrow."]}, "run_times": {"this_property": ["Our DFT code, r²SCAN single point with Bader charges (20 atoms, 108 k-points, spin-polarised): 31 s on 16 vCPUs (Intel Xeon)."]}}